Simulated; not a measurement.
{"formula": "Gd2Pd6Si", "space_group": "R-3m", "property": "plasma frequency and Fermi velocity", "method": {"name": "r²SCAN", "program": "The DFT code and BoltzTraP2 26.3.1", "known_error": "In our tests on 28 metals, its plasma frequencies missed the measured ones by 13% in the median and were mostly too high, most of all in the magnets Fe and FeSn, at 1.7 and 2.6 times the measured."}, "notes": ["BoltzTraP2 interpolated the bands from 366 irreducible k-points. The sums over the Fermi surface are at 300 K, without spin–orbit coupling. The plasma frequency is Drude's, unscreened. All electrons are taken to have one mean free path λ, which isn't calculated. Correlations that make electrons heavier are left out.", "These are the figures of the magnetic order that is given, and can change much with that order.", "The remaining notes are on the crystal's structure and ground state.", "r²SCAN can choose the wrong magnetic order in a metal."], "caution": "The crystal's structure or ground state is in some doubt; see the notes after the results.", "values": {"plasma_frequency_eV": 4.23, "rms_fermi_velocity_1e5_m_per_s": 6.2, "resistivity_times_mean_free_path_1e-16_ohm_m2": 18.2, "lowest_plasma_frequency_eV": 3.46, "highest_plasma_frequency_eV": 5.45, "resistivity_times_mean_free_path_along_best_axis_1e-16_ohm_m2": 11.8, "resistivity_times_mean_free_path_along_worst_axis_1e-16_ohm_m2": 25.0, "spin_polarisation_of_current_percent": -1}, "structure": {"cell": {"a": 5.709, "c": 16.902}, "sites": [["Gd", "6c", 0, 0, 0.2702], ["Pd", "18h", 0.164, 0.836, 0.5664], ["Si", "3a", 0, 0, 0]], "relaxed_in": "r²SCAN", "starting_structure": "a guess, made by putting other elements into another crystal's structure, and relaxing or resizing it with learned potentials"}, "ground_state": {"method": "r²SCAN", "program": "dft", "energy_above_hull_meV_per_atom": 0, "magnetic_order": "ferromagnetic", "kind_of_order_is_decided_in_this_method": false}, "notes_on_the_results": {"notes": ["The plasma frequency is 3.46 eV in the ab plane and 5.45 along c, with a root mean square of 4.23.", "The resistivity times λ is 25.0 × 10⁻¹⁶ Ω m² in the ab plane and 11.8 along c, with a harmonic mean of 18.2.", "The mean plasma frequency is 2.98 eV for the majority spin and 3.00 eV for the minority spin, which add in squares. In these sums the two spins have 0.16 and 0.15 states per eV and atom, with root-mean-square velocities of 6.09 and 6.32 × 10⁵ m/s. With one relaxation time, the current's spin polarisation is 1%, in favour of the minority spin.", "The remaining notes are on the crystal's structure and ground state.", "The magnetic order is undecided, since the lowest states are too close to rank with confidence."]}, "run_times": {"this_property": ["r²SCAN single point with band energies, 5 runs (9 atoms, 675 k-points, spin-polarised): from 19 s (bands at 366 k-points) to 25 s (bands at 165 k-points) on 16 vCPUs, summing to 1.9 min.", "BoltzTraP2, band interpolation and Boltzmann transport, 3 runs (9 atoms, 9 bands): from 10 s (165 irreducible k-points) to 15 s (366 irreducible k-points) on 4 vCPUs (AMD EPYC), summing to 37 s.", "Together these used 32 vCPU-minutes."]}}